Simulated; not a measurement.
{"series": "Thermal ALD from MoOCl4 and O2", "what_changes": "the film or its face", "about": "These values are gathered from the members' own records, and the series may have further members that aren't given here. A pair of members is compared in the methods that have both. The methods disagree on it if two put it in opposite orders, each by more than any stated margin, and it's otherwise too close to tell if one is within that margin. Signs are counted likewise. A percentage is null where the mean size is within the margin. Agreement between methods doesn't show that they're right.", "quantities": [{"quantity": "the width of the film's window of self-limited growth up to 400 °C, in K (25 for each temperature in it)", "methods_and_checks": ["Our own mean-field simulations of thermal ALD on one face of the film, every 25 °C from 50 to 650 °C, with rate constants from plane-wave DFT: rev-vdW-DF2's structures and vibrations, and each functional's single points. Doses are 10 Pa of the precursor for 2 s and 100 Pa of each co-reactant for 10 s. optB88-vdW is close kin to rev-vdW-DF2, and RPBE has no dispersion, which can give a molecule a false barrier to landing. The model has only the film's own surface and buries free carbon only where a quantity says so, so it can miss the decomposition that ends a real window. It assumes that by-products never return, so that an uphill cycle can run, that a dose of Si or B limits itself, and that just one layer of a compound film can react in a cycle, and mixes freely. It also assumes that H and a co-reactant's own species don't crowd the precursor's, though in DFT's layers they do. Many windows rest on that, so a note gives rev-vdW-DF2's value with shared crowding where it differs. Each cycle has its own list of steps, whose choice can change a carbon-bearing precursor's growth hundreds of times, and decide whether there is any. A full layer can jam, since a step's products need their whole size in it, which can give a false lack of growth. Growth can be very sensitive to those sizes: making one residue 7% smaller cut one cycle's a hundredfold, and giving fragments that differ only in H their own sizes, in place of one, moved some onsets by over 200 K, in several functionals alike. Growth counts as the film's where it's near its composition, the precursor doesn't go on depositing with its residues, and no one foreign solid stays favoured, with over one atom a nm² of its foreign elements on the face, through all the doses (in unlimited growth, the precursor's) of the last cycle, or of most of the last ones where they swing. One usually is after some dose, so a real film may be impure. Growth doesn't count as self-limited where a longer dose of the precursor, or of a co-reactant with Al or Zn, was found to raise the deposit steeply, to several layers. All four functionals put every checked deposition from a halide, a carbonyl or RuO4 too far uphill, by about half of its enthalpy's mean size, so a lack of growth, or etching, may be false even where they agree. This model missed our pass mark against published processes (70% of each outcome right, and temperatures within 50 K, better than guessing their median and 75% in order). So did an earlier version, whose cases guided its changes. It ran at its own doses, on flat faces, and is fitted to no case, but wasn't built blind to any. Growth counted, self-limited or not, at any temperature that the paper tried, unless one foreign solid stayed favoured. The figures are rev-vdW-DF2's. Its new cases are too few for a pass. Of 6 processes that grew the metal, it grew it in 3, but all of those are just old cases with one more dose. In 6 that grew an oxide or a nitride, it grew no metal, but nothing else either. For 7 precursors, its temperatures of decomposition were a mean 219 K from the published ones (42% of the absolute temperature; +162 K with its sign), or 120 K (23%; +40 K) if their carbon can become graphite, against 85 K for guessing their median. Many of the published ones are only upper bounds, and one is disputed. On the old cases, which are no test of the changes, it grew the metal in 19 of the 24 that did (RPBE in 4, and rev-vdW-DF2 in 2 if every adsorbate crowds every other), and wrongly in 3 of the 11 that didn't. It was off by 78 K (16%; +58 K) in 18 lowest reported temperatures of growth, against 47 K for guessing, and by 267 K (50%; +255 K) in 8 of decomposition, or 126 K (24%; +37 K) with graphite, against 86 K. Temperatures outside 50 to 650 °C count as those ends, and without graphite 9 of the 15 precursors didn't decompose below 650 °C. Most of the processes that grew the metal burn the ligands of Ru, Rh or Ir, and none confirms the model's growth from a chloride, or of a silicide or an aluminide. The model also missed our pass mark on published processes for Co, Cu, Ni, Pt, W and four nitrides, with no silicide or aluminide among them. They were listed beforehand, but the model was then changed after runs on closely related cycles, and a few weren't calculated. In rev-vdW-DF2 it grew the metal in 13 of 15 that did (7 if every adsorbate crowds every other, and 4 in RPBE), though two of those were only a Cu precursor's own decomposition. The count stayed at 13 until more of nitrogen's steps were added, which made it 14, but that came after these results had been seen, so the gain is no test. It grew the metal in just 2 of 12 more that had been set aside as poorer tests. It grew a conducting nitride in 2 of 10 that did, and only from 450 °C. Of 28 that gave an oxide, another nitride or nothing, it wrongly grew the conductor in 11 (4 with that crowding), and nothing in 14. With O₂ or O₃ as the only co-reactant, all 12 processes of Co, Cu, Ni and W really gave oxides, but it gave the metal in 7. It was off by a mean 122 K (23% of the absolute temperature; +89 K with its sign) in 11 lowest reported temperatures of growth, most of all on the nitrides, against 79 K for guessing their median. In 11 temperatures of decomposition, many only bounds and none on Cu or Ni, it was off by 264 K (51%; +264 K), or 135 K (26%; +84 K) with graphite, against 66 K. Those figures count as 650 °C the 2 that didn't grow below that, and the 7 that didn't decompose (1 with graphite)."], "members": [{"member": "Mo(110)", "note": "Near or below the simulated amounts of O*, DFT's layers rebuild the face or react, so their saturation is unsure, and a real face may go on reacting.", "rev-vdW-DF2": 0.0, "r²SCAN+rVV10": 0.0, "optB88-vdW": 0.0, "RPBE": 0.0}, {"member": "Mo(111)", "note": "MoO2 or MoO3 leaves as fast as its vapour pressure in the model allows at 625 to 650 °C in rev-vdW-DF2; 350 to 375 and 625 to 650 °C in RPBE. That rate is an upper bound, and the pressure can be several powers of ten off, so any etching, onset or end of growth there is unsure. At 375 °C in RPBE the cycles don't settle, but swing, and their mean is given. Such swings need the model's uniform layer, and may not be real. Up to 400 °C the film is etched as MoO3 in only some functionals (350 °C in RPBE), so that may be their error. At 350 °C that gas's vapour pressure is about 1e-16 Pa in rev-vdW-DF2, 1e-20 Pa in r²SCAN+rVV10, 1e-17 Pa in optB88-vdW and 1e-5 Pa in RPBE. Up to 400 °C the film is etched as MoCl4 in only some functionals (375 to 400 °C in RPBE), so that may be their error. In rev-vdW-DF2 at 400 to 650 °C the cycles leave over 1.5 units of adsorbed oxide on each nm². Its crowding is from DFT's layers, which from 5 or 6 units a nm² are two storeys of linked oxide, so a real face may go on oxidising. Those curves are unsure among O*, and any oxyhalides keep their footprints. Near or below the simulated amounts of O*, DFT's layers rebuild the face or react, so their saturation is unsure, and a real face may go on reacting.", "rev-vdW-DF2": 0.0, "r²SCAN+rVV10": 0.0, "optB88-vdW": 0.0, "RPBE": 0.0}, {"member": "Mo(321)", "note": "In the model all sites are alike, and each fragment and top has the best place that was found, so on this face every site can act as the step's edge, and the terraces have no paths of their own. Near or below the simulated amounts of O*, DFT's layers rebuild the face or react, so their saturation is unsure, and a real face may go on reacting.", "rev-vdW-DF2": 0.0, "r²SCAN+rVV10": 0.0, "optB88-vdW": 0.0, "RPBE": 0.0}], "agreement": {"margin": 25.0, "all methods but RPBE": {"on_each_member's_sign": {"agree": 0, "disagree": 0, "too_close_to_tell": 3}, "on_each_pair's_order": {"agree": 0, "disagree": 0, "too_close_to_tell": 3}}, "all methods": {"on_each_member's_sign": {"agree": 0, "disagree": 0, "too_close_to_tell": 3}, "on_each_pair's_order": {"agree": 0, "disagree": 0, "too_close_to_tell": 3}}, "r²SCAN+rVV10 against rev-vdW-DF2": {"on_each_member's_sign": {"agree": 0, "disagree": 0, "too_close_to_tell": 3}, "on_each_pair's_order": {"agree": 0, "disagree": 0, "too_close_to_tell": 3}, "mean_difference": 0.0, "mean_absolute_difference_as_percent_of_the_mean_size": null, "mean_absolute_difference_in_changes_between_members_as_percent_of_their_mean_size": null}, "optB88-vdW against rev-vdW-DF2": {"on_each_member's_sign": {"agree": 0, "disagree": 0, "too_close_to_tell": 3}, "on_each_pair's_order": {"agree": 0, "disagree": 0, "too_close_to_tell": 3}, "mean_difference": 0.0, "mean_absolute_difference_as_percent_of_the_mean_size": null, "mean_absolute_difference_in_changes_between_members_as_percent_of_their_mean_size": null}, "RPBE against rev-vdW-DF2": {"on_each_member's_sign": {"agree": 0, "disagree": 0, "too_close_to_tell": 3}, "on_each_pair's_order": {"agree": 0, "disagree": 0, "too_close_to_tell": 3}, "mean_difference": 0.0, "mean_absolute_difference_as_percent_of_the_mean_size": null, "mean_absolute_difference_in_changes_between_members_as_percent_of_their_mean_size": null}}}]}